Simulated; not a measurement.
{"series": "The (100) films of ZrN (rock salt)", "what_changes": "the thickness", "about": "These values are gathered from the members' own records, and the series may have further members that aren't given here. A pair of members is compared in the methods that have both. The methods disagree on it if two put it in opposite orders, each by more than any stated margin, and it's otherwise too close to tell if one is within that margin. Signs are counted likewise. A percentage is null where the mean size is within the margin. Agreement between methods doesn't show that they're right.", "quantities": [{"quantity": "the ballistic conductance per area along [011], in 1/(fΩ m²)", "methods_and_checks": ["Plane-wave DFT in VASP, for perfect, free-standing cuts through the crystal, relaxed in r²SCAN in their shortest repeat, and scaled to each other method's lattice. PBEsol+SOC has spin–orbit coupling. Sizes are nominal. The ballistic conductance counts the open channels at 300 K, and isn't a resistivity. It hasn't been checked against measurements."], "members": [{"member": "0.23 nm, of ZrN", "note": "It has moments in r²SCAN, unlike the bulk in these runs. r²SCAN tends to overestimate a metal's moments, so they may be too large or spurious. The methods differ by over half on the largest moment, which is part of their spread. In r²SCAN two starts ended in different states of the spins, and this is the lowest that we found.", "r²SCAN": 0.746, "PBEsol": 1.56, "RPBE": 1.24, "PBEsol+SOC": 1.56}, {"member": "0.46 nm, of Zr2N2", "r²SCAN": 1.33, "PBEsol": 1.32, "RPBE": 1.3, "PBEsol+SOC": 1.32}, {"member": "0.69 nm, of Zr3N3", "r²SCAN": 0.977, "PBEsol": 1.01, "RPBE": 0.978, "PBEsol+SOC": 0.995}, {"member": "0.92 nm, of Zr4N4", "r²SCAN": 1.05, "PBEsol": 1.07, "RPBE": 1.04, "PBEsol+SOC": 1.06}, {"member": "1.15 nm, of Zr5N5", "r²SCAN": 0.981, "PBEsol": 1.02, "RPBE": 0.988, "PBEsol+SOC": 1.01}, {"member": "1.37 nm, of Zr6N6", "r²SCAN": 0.912, "PBEsol": 0.935, "RPBE": 0.907, "PBEsol+SOC": 0.933}, {"member": "1.83 nm, of Zr8N8", "r²SCAN": 1.01, "PBEsol": 1.04, "RPBE": 1.0, "PBEsol+SOC": 1.02}, {"member": "2.29 nm, of Zr10N10", "r²SCAN": 1.04, "PBEsol": 1.07, "RPBE": 1.03, "PBEsol+SOC": 1.06}, {"member": "2.98 nm, of Zr13N13", "r²SCAN": 1.03, "PBEsol": 1.05, "RPBE": 1.01, "PBEsol+SOC": 1.04}], "agreement": {"margin": 0.03, "all methods": {"on_each_member's_sign": {"agree": 9, "disagree": 0}, "on_each_pair's_order": {"agree": 18, "disagree": 8, "too_close_to_tell": 10}}, "PBEsol against r²SCAN": {"on_each_member's_sign": {"agree": 9, "disagree": 0}, "on_each_pair's_order": {"agree": 18, "disagree": 8, "too_close_to_tell": 10}, "mean_difference": 0.111, "mean_absolute_difference_as_percent_of_the_mean_size": 11.2, "mean_absolute_difference_in_changes_between_members_as_percent_of_their_mean_size": 115.8}, "RPBE against r²SCAN": {"on_each_member's_sign": {"agree": 9, "disagree": 0}, "on_each_pair's_order": {"agree": 20, "disagree": 7, "too_close_to_tell": 9}, "mean_difference": 0.0463, "mean_absolute_difference_as_percent_of_the_mean_size": 6.5, "mean_absolute_difference_in_changes_between_members_as_percent_of_their_mean_size": 75.4}, "PBEsol+SOC against r²SCAN": {"on_each_member's_sign": {"agree": 9, "disagree": 0}, "on_each_pair's_order": {"agree": 19, "disagree": 8, "too_close_to_tell": 9}, "mean_difference": 0.102, "mean_absolute_difference_as_percent_of_the_mean_size": 10.4, "mean_absolute_difference_in_changes_between_members_as_percent_of_their_mean_size": 115.7}}}, {"quantity": "the ballistic conductance per area along [001], in 1/(fΩ m²)", "methods_and_checks": ["Plane-wave DFT in VASP, for perfect, free-standing cuts through the crystal, relaxed in r²SCAN in their shortest repeat, and scaled to each other method's lattice. PBEsol+SOC has spin–orbit coupling. Sizes are nominal. The ballistic conductance counts the open channels at 300 K, and isn't a resistivity. It hasn't been checked against measurements."], "members": [{"member": "0.23 nm, of ZrN", "note": "It has moments in r²SCAN, unlike the bulk in these runs. r²SCAN tends to overestimate a metal's moments, so they may be too large or spurious. The methods differ by over half on the largest moment, which is part of their spread. In r²SCAN two starts ended in different states of the spins, and this is the lowest that we found.", "r²SCAN": 0.676, "PBEsol": 1.54, "RPBE": 1.14, "PBEsol+SOC": 1.54}, {"member": "0.46 nm, of Zr2N2", "r²SCAN": 1.25, "PBEsol": 1.25, "RPBE": 1.23, "PBEsol+SOC": 1.25}, {"member": "0.69 nm, of Zr3N3", "r²SCAN": 0.916, "PBEsol": 0.945, "RPBE": 0.916, "PBEsol+SOC": 0.93}, {"member": "0.92 nm, of Zr4N4", "r²SCAN": 0.938, "PBEsol": 0.954, "RPBE": 0.928, "PBEsol+SOC": 0.944}, {"member": "1.15 nm, of Zr5N5", "r²SCAN": 0.924, "PBEsol": 0.954, "RPBE": 0.925, "PBEsol+SOC": 0.949}, {"member": "1.37 nm, of Zr6N6", "r²SCAN": 0.848, "PBEsol": 0.867, "RPBE": 0.841, "PBEsol+SOC": 0.861}, {"member": "1.83 nm, of Zr8N8", "r²SCAN": 0.936, "PBEsol": 0.961, "RPBE": 0.929, "PBEsol+SOC": 0.947}, {"member": "2.29 nm, of Zr10N10", "r²SCAN": 0.971, "PBEsol": 0.991, "RPBE": 0.958, "PBEsol+SOC": 0.982}, {"member": "2.98 nm, of Zr13N13", "r²SCAN": 0.956, "PBEsol": 0.974, "RPBE": 0.945, "PBEsol+SOC": 0.967}], "agreement": {"margin": 0.03, "all methods": {"on_each_member's_sign": {"agree": 9, "disagree": 0}, "on_each_pair's_order": {"agree": 15, "disagree": 8, "too_close_to_tell": 13}}, "PBEsol against r²SCAN": {"on_each_member's_sign": {"agree": 9, "disagree": 0}, "on_each_pair's_order": {"agree": 16, "disagree": 8, "too_close_to_tell": 12}, "mean_difference": 0.113, "mean_absolute_difference_as_percent_of_the_mean_size": 12.1, "mean_absolute_difference_in_changes_between_members_as_percent_of_their_mean_size": 127.8}, "RPBE against r²SCAN": {"on_each_member's_sign": {"agree": 9, "disagree": 0}, "on_each_pair's_order": {"agree": 16, "disagree": 7, "too_close_to_tell": 13}, "mean_difference": 0.0441, "mean_absolute_difference_as_percent_of_the_mean_size": 6.3, "mean_absolute_difference_in_changes_between_members_as_percent_of_their_mean_size": 72.6}, "PBEsol+SOC against r²SCAN": {"on_each_member's_sign": {"agree": 9, "disagree": 0}, "on_each_pair's_order": {"agree": 18, "disagree": 8, "too_close_to_tell": 10}, "mean_difference": 0.106, "mean_absolute_difference_as_percent_of_the_mean_size": 11.3, "mean_absolute_difference_in_changes_between_members_as_percent_of_their_mean_size": 127.6}}}, {"quantity": "the excess energy over the bulk and any surplus element, for the nominal surface, as a mean of both faces, in J/m²", "methods_and_checks": ["Plane-wave DFT in VASP, for perfect, free-standing cuts through the crystal, relaxed in r²SCAN in their shortest repeat, and scaled to each other method's lattice. PBEsol+SOC has spin–orbit coupling. Sizes are nominal. The ballistic conductance counts the open channels at 300 K, and isn't a resistivity. It hasn't been checked against measurements."], "members": [{"member": "0.23 nm, of ZrN", "note": "It has moments in r²SCAN, unlike the bulk in these runs. r²SCAN tends to overestimate a metal's moments, so they may be too large or spurious. The methods differ by over half on the largest moment, which is part of their spread. In r²SCAN two starts ended in different states of the spins, and this is the lowest that we found.", "r²SCAN": 1.88, "PBEsol": 2.05, "RPBE": 1.61}, {"member": "0.46 nm, of Zr2N2", "r²SCAN": 1.59, "PBEsol": 1.65, "RPBE": 1.22}, {"member": "0.69 nm, of Zr3N3", "r²SCAN": 1.55, "PBEsol": 1.59, "RPBE": 1.16}, {"member": "0.92 nm, of Zr4N4", "r²SCAN": 1.61, "PBEsol": 1.66, "RPBE": 1.23}, {"member": "1.15 nm, of Zr5N5", "r²SCAN": 1.55, "PBEsol": 1.59, "RPBE": 1.17}, {"member": "1.37 nm, of Zr6N6", "r²SCAN": 1.53, "PBEsol": 1.58, "RPBE": 1.15}, {"member": "1.83 nm, of Zr8N8", "r²SCAN": 1.54, "PBEsol": 1.58, "RPBE": 1.16}, {"member": "2.29 nm, of Zr10N10", "r²SCAN": 1.55, "PBEsol": 1.59, "RPBE": 1.17}, {"member": "2.98 nm, of Zr13N13", "r²SCAN": 1.54, "PBEsol": 1.59, "RPBE": 1.16}], "agreement": {"margin": 0.03, "all methods": {"on_each_member's_sign": {"agree": 9, "disagree": 0}, "on_each_pair's_order": {"agree": 20, "disagree": 0, "too_close_to_tell": 16}}, "PBEsol against r²SCAN": {"on_each_member's_sign": {"agree": 9, "disagree": 0}, "on_each_pair's_order": {"agree": 20, "disagree": 0, "too_close_to_tell": 16}, "mean_difference": 0.06, "mean_absolute_difference_as_percent_of_the_mean_size": 3.8, "mean_absolute_difference_in_changes_between_members_as_percent_of_their_mean_size": 35.7}, "RPBE against r²SCAN": {"on_each_member's_sign": {"agree": 9, "disagree": 0}, "on_each_pair's_order": {"agree": 20, "disagree": 0, "too_close_to_tell": 16}, "mean_difference": -0.368, "mean_absolute_difference_as_percent_of_the_mean_size": 23.1, "mean_absolute_difference_in_changes_between_members_as_percent_of_their_mean_size": 29.8}}}]}